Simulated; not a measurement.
{"series": "Wet etching by OH⁻, with 3 further water molecules: Si–OSiH₃, with OSiH₃ or CH₃ on the centre", "what_changes": "the number of CH₃ groups on the centre", "about": "These values are gathered from the members' own records, and the series may have further members that aren't given here. A pair of members is compared in the methods that have both. The methods disagree on it if two put it in opposite orders, each by more than any stated margin, and it's otherwise too close to tell if one is within that margin. Signs are counted likewise. A percentage is null where the mean size is within the margin. Agreement between methods doesn't show that they're right.", "quantities": [{"quantity": "the free-energy barrier at 25 °C, in kJ/mol, as the largest rise from the separate reactants, their complex or an intermediate", "methods_and_checks": ["Each cluster is a free molecule, whose name gives the bond that breaks after a dash, or as atoms 1 and 2 of its SMILES, and one step's rate isn't a film's etch rate. The functionals' values are def2-TZVPD single points by PySCF 2.15.1, in SMD water unless another continuum is named, on B3LYP-D4's structures, which a learned potential proposed, and with B3LYP-D4's vibrations. Any CCSD(T) is Psi4 1.11's DLPNO, with MP2's correction to the basis limit and ωB97M-V's solvation. The separate reactants are the cluster alone, and the etchant with its waters, each at 1 mol/L but for water, which is pure. Every method's barrier is along the path whose top is the lowest found by ωB97M-V, though it may start from a minimum beside that path, and every method's highest free energy is on that same path, which needn't be the lowest by the other methods. These calculations missed their check against measurements. ωB97M-V's barriers are 13 kJ/mol (17%) off on average for molecules in water, and order 49 of 53 clearly different pairs rightly, but its differences are about as far off as the measured ones are large. Against films' etch rates it's 27 kJ/mol (30%) off for Si, Ge and their compounds, and 44 (54%) too low for metals' oxides. It orders only 24 of 35 clear pairs of films rightly, and wrongly makes nitride faster than silica in dilute HF, and Ge slower than Si in H₂O₂.", "Water's own path also runs in such a bath, so a barrier above water's doesn't mean that this etchant slows the step."], "members": [{"member": "Si(OSiH₃)₃–OSiH₃", "note": "Associative.", "ωB97M-V": 54.2, "PBE0-D3(BJ)": 63.3, "r²SCAN-D4": 52.7, "LC-ωPBE-D3(BJ)": 62.9, "ωB97M-V in C-PCM": 53.9}, {"member": "Si(OSiH₃)₂(CH₃)–OSiH₃", "note": "Associative.", "ωB97M-V": 55.7, "PBE0-D3(BJ)": 65.1, "r²SCAN-D4": 55.1, "LC-ωPBE-D3(BJ)": 65.9, "CCSD(T)": 64.3, "ωB97M-V in C-PCM": 54.4}, {"member": "Si(OSiH₃)(CH₃)₂–OSiH₃", "note": "Associative.", "ωB97M-V": 63.1, "PBE0-D3(BJ)": 70.9, "r²SCAN-D4": 62.5, "LC-ωPBE-D3(BJ)": 72.9, "ωB97M-V in C-PCM": 60.7}, {"member": "Si(CH₃)₃–OSiH₃", "note": "Associative.", "ωB97M-V": 71.2, "PBE0-D3(BJ)": 77.8, "r²SCAN-D4": 70.6, "LC-ωPBE-D3(BJ)": 80.1, "CCSD(T)": 76.5, "ωB97M-V in C-PCM": 69.5}], "agreement": {"margin": 4.0, "all methods": {"on_each_member's_sign": {"agree": 4, "disagree": 0}, "on_each_pair's_order": {"agree": 5, "disagree": 0, "too_close_to_tell": 1}}, "PBE0-D3(BJ) against ωB97M-V": {"on_each_member's_sign": {"agree": 4, "disagree": 0}, "on_each_pair's_order": {"agree": 5, "disagree": 0, "too_close_to_tell": 1}, "mean_difference": 8.22, "mean_absolute_difference_as_percent_of_the_mean_size": 13.5, "mean_absolute_difference_in_changes_between_members_as_percent_of_their_mean_size": 16.6}, "r²SCAN-D4 against ωB97M-V": {"on_each_member's_sign": {"agree": 4, "disagree": 0}, "on_each_pair's_order": {"agree": 5, "disagree": 0, "too_close_to_tell": 1}, "mean_difference": -0.825, "mean_absolute_difference_as_percent_of_the_mean_size": 1.4, "mean_absolute_difference_in_changes_between_members_as_percent_of_their_mean_size": 4.6}, "LC-ωPBE-D3(BJ) against ωB97M-V": {"on_each_member's_sign": {"agree": 4, "disagree": 0}, "on_each_pair's_order": {"agree": 5, "disagree": 0, "too_close_to_tell": 1}, "mean_difference": 9.4, "mean_absolute_difference_as_percent_of_the_mean_size": 15.4, "mean_absolute_difference_in_changes_between_members_as_percent_of_their_mean_size": 9.2}, "ωB97M-V in C-PCM against ωB97M-V": {"on_each_member's_sign": {"agree": 4, "disagree": 0}, "on_each_pair's_order": {"agree": 5, "disagree": 0, "too_close_to_tell": 1}, "mean_difference": -1.43, "mean_absolute_difference_as_percent_of_the_mean_size": 2.3, "mean_absolute_difference_in_changes_between_members_as_percent_of_their_mean_size": 11.5}, "CCSD(T) against ωB97M-V": {"on_each_member's_sign": {"agree": 2, "disagree": 0}, "on_each_pair's_order": {"agree": 1, "disagree": 0}, "mean_difference": 6.95, "mean_absolute_difference_as_percent_of_the_mean_size": 11.0, "mean_absolute_difference_in_changes_between_members_as_percent_of_their_mean_size": 21.3}}}, {"quantity": "the path's highest free energy above the separate reactants at 25 °C, in kJ/mol", "methods_and_checks": ["Each cluster is a free molecule, whose name gives the bond that breaks after a dash, or as atoms 1 and 2 of its SMILES, and one step's rate isn't a film's etch rate. The functionals' values are def2-TZVPD single points by PySCF 2.15.1, in SMD water unless another continuum is named, on B3LYP-D4's structures, which a learned potential proposed, and with B3LYP-D4's vibrations. Any CCSD(T) is Psi4 1.11's DLPNO, with MP2's correction to the basis limit and ωB97M-V's solvation. The separate reactants are the cluster alone, and the etchant with its waters, each at 1 mol/L but for water, which is pure. Every method's barrier is along the path whose top is the lowest found by ωB97M-V, though it may start from a minimum beside that path, and every method's highest free energy is on that same path, which needn't be the lowest by the other methods. These calculations missed their check against measurements. ωB97M-V's barriers are 13 kJ/mol (17%) off on average for molecules in water, and order 49 of 53 clearly different pairs rightly, but its differences are about as far off as the measured ones are large. Against films' etch rates it's 27 kJ/mol (30%) off for Si, Ge and their compounds, and 44 (54%) too low for metals' oxides. It orders only 24 of 35 clear pairs of films rightly, and wrongly makes nitride faster than silica in dilute HF, and Ge slower than Si in H₂O₂.", "Water's own path also runs in such a bath, so a barrier above water's doesn't mean that this etchant slows the step."], "members": [{"member": "Si(OSiH₃)₃–OSiH₃", "ωB97M-V": 54.2, "PBE0-D3(BJ)": 63.3, "r²SCAN-D4": 52.7, "LC-ωPBE-D3(BJ)": 62.9, "ωB97M-V in C-PCM": 53.9}, {"member": "Si(OSiH₃)₂(CH₃)–OSiH₃", "ωB97M-V": 55.7, "PBE0-D3(BJ)": 65.1, "r²SCAN-D4": 55.1, "LC-ωPBE-D3(BJ)": 65.9, "CCSD(T)": 64.3, "ωB97M-V in C-PCM": 54.4}, {"member": "Si(OSiH₃)(CH₃)₂–OSiH₃", "ωB97M-V": 63.1, "PBE0-D3(BJ)": 70.9, "r²SCAN-D4": 62.5, "LC-ωPBE-D3(BJ)": 72.9, "ωB97M-V in C-PCM": 60.7}, {"member": "Si(CH₃)₃–OSiH₃", "ωB97M-V": 71.2, "PBE0-D3(BJ)": 77.8, "r²SCAN-D4": 70.6, "LC-ωPBE-D3(BJ)": 80.1, "CCSD(T)": 76.5, "ωB97M-V in C-PCM": 69.5}], "agreement": {"margin": 4.0, "all methods": {"on_each_member's_sign": {"agree": 4, "disagree": 0}, "on_each_pair's_order": {"agree": 5, "disagree": 0, "too_close_to_tell": 1}}, "PBE0-D3(BJ) against ωB97M-V": {"on_each_member's_sign": {"agree": 4, "disagree": 0}, "on_each_pair's_order": {"agree": 5, "disagree": 0, "too_close_to_tell": 1}, "mean_difference": 8.22, "mean_absolute_difference_as_percent_of_the_mean_size": 13.5, "mean_absolute_difference_in_changes_between_members_as_percent_of_their_mean_size": 16.6}, "r²SCAN-D4 against ωB97M-V": {"on_each_member's_sign": {"agree": 4, "disagree": 0}, "on_each_pair's_order": {"agree": 5, "disagree": 0, "too_close_to_tell": 1}, "mean_difference": -0.825, "mean_absolute_difference_as_percent_of_the_mean_size": 1.4, "mean_absolute_difference_in_changes_between_members_as_percent_of_their_mean_size": 4.6}, "LC-ωPBE-D3(BJ) against ωB97M-V": {"on_each_member's_sign": {"agree": 4, "disagree": 0}, "on_each_pair's_order": {"agree": 5, "disagree": 0, "too_close_to_tell": 1}, "mean_difference": 9.4, "mean_absolute_difference_as_percent_of_the_mean_size": 15.4, "mean_absolute_difference_in_changes_between_members_as_percent_of_their_mean_size": 9.2}, "ωB97M-V in C-PCM against ωB97M-V": {"on_each_member's_sign": {"agree": 4, "disagree": 0}, "on_each_pair's_order": {"agree": 5, "disagree": 0, "too_close_to_tell": 1}, "mean_difference": -1.43, "mean_absolute_difference_as_percent_of_the_mean_size": 2.3, "mean_absolute_difference_in_changes_between_members_as_percent_of_their_mean_size": 11.5}, "CCSD(T) against ωB97M-V": {"on_each_member's_sign": {"agree": 2, "disagree": 0}, "on_each_pair's_order": {"agree": 1, "disagree": 0}, "mean_difference": 6.95, "mean_absolute_difference_as_percent_of_the_mean_size": 11.0, "mean_absolute_difference_in_changes_between_members_as_percent_of_their_mean_size": 21.3}}}]}